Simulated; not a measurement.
{"series": "The 180° wall on (100), with the tetragonal pattern reversed and the polar layers in register, moving so that the threefold oxygens pass through the cations' plane, into the next tetrahedron along c, in bulk HfO₂ that is strained across its polar axis", "what_changes": "the biaxial strain", "about": "These values are gathered from the members' own records, and the series may have further members that aren't given here. A pair of members is compared in the methods that have both. The methods disagree on it if two put it in opposite orders, each by more than any stated margin, and it's otherwise too close to tell if one is within that margin. Signs are counted likewise. A percentage is null where the mean size is within the margin. Agreement between methods doesn't show that they're right.", "quantities": [{"quantity": "the wall's energy, in mJ/m²", "methods_and_checks": ["Plane-wave PAW DFT at 0 K in the DFT code. r²SCAN+rVV10, r²SCAN and PBEsol each have their own structures, and the LDA and HSE06 are single points on the first's, scaled to their own lattices. No directly measured wall energy was found to check these against."], "members": [{"member": "−3%", "r²SCAN+rVV10": 121.5, "r²SCAN": 140.8, "PBEsol": 120.7, "LDA": 117.2, "HSE06": 160.3}, {"member": "−2%", "r²SCAN+rVV10": 178.2, "r²SCAN": 197.8, "PBEsol": 175.8, "LDA": 175.1, "HSE06": 219.0}, {"member": "−1%", "r²SCAN+rVV10": 226.3, "r²SCAN": 246.8, "PBEsol": 222.2, "LDA": 222.2, "HSE06": 269.5}, {"member": "0%", "r²SCAN+rVV10": 268.1, "r²SCAN": 290.7, "PBEsol": 262.4, "LDA": 260.6, "HSE06": 314.1}, {"member": "+1%", "r²SCAN+rVV10": 306.9, "r²SCAN": 334.9, "PBEsol": 304.1, "LDA": 292.5, "HSE06": 358.3}, {"member": "+2%", "r²SCAN+rVV10": 348.9, "r²SCAN": 374.1, "PBEsol": 335.2, "LDA": 326.9, "HSE06": 395.6}], "agreement": {"margin": 2.0, "all methods": {"on_each_member's_sign": {"agree": 6, "disagree": 0}, "on_each_pair's_order": {"agree": 15, "disagree": 0}}, "r²SCAN against r²SCAN+rVV10": {"on_each_member's_sign": {"agree": 6, "disagree": 0}, "on_each_pair's_order": {"agree": 15, "disagree": 0}, "mean_difference": 22.5, "mean_absolute_difference_as_percent_of_the_mean_size": 9.3, "mean_absolute_difference_in_changes_between_members_as_percent_of_their_mean_size": 4.0}, "PBEsol against r²SCAN+rVV10": {"on_each_member's_sign": {"agree": 6, "disagree": 0}, "on_each_pair's_order": {"agree": 15, "disagree": 0}, "mean_difference": -4.92, "mean_absolute_difference_as_percent_of_the_mean_size": 2.0, "mean_absolute_difference_in_changes_between_members_as_percent_of_their_mean_size": 4.8}, "LDA against r²SCAN+rVV10": {"on_each_member's_sign": {"agree": 6, "disagree": 0}, "on_each_pair's_order": {"agree": 15, "disagree": 0}, "mean_difference": -9.23, "mean_absolute_difference_as_percent_of_the_mean_size": 3.8, "mean_absolute_difference_in_changes_between_members_as_percent_of_their_mean_size": 8.2}, "HSE06 against r²SCAN+rVV10": {"on_each_member's_sign": {"agree": 6, "disagree": 0}, "on_each_pair's_order": {"agree": 15, "disagree": 0}, "mean_difference": 44.5, "mean_absolute_difference_as_percent_of_the_mean_size": 18.4, "mean_absolute_difference_in_changes_between_members_as_percent_of_their_mean_size": 5.3}}}, {"quantity": "the barrier to one step of the whole wall, in mJ/m²", "methods_and_checks": ["Plane-wave PAW DFT at 0 K in the DFT code. r²SCAN+rVV10, r²SCAN and PBEsol each have their own structures, and the LDA and HSE06 are single points on the first's, scaled to their own lattices. These barriers are for a periodic cell, and none has been checked against a measurement. In AlN eight defects' effects on one changed by 100% of their mean size, on average, in a cell of twice the area."], "members": [{"member": "−3%", "r²SCAN+rVV10": 59.1, "r²SCAN": 51.9, "PBEsol": 59.5, "LDA": 74.2, "HSE06": 51.6}, {"member": "−2%", "r²SCAN+rVV10": 47.1, "r²SCAN": 42.0, "PBEsol": 49.2, "LDA": 60.8, "HSE06": 46.3}, {"member": "−1%", "r²SCAN+rVV10": 37.8, "r²SCAN": 34.2, "PBEsol": 40.0, "LDA": 48.8, "HSE06": 38.1}, {"member": "0%", "r²SCAN+rVV10": 30.5, "r²SCAN": 28.5, "PBEsol": 32.7, "LDA": 39.4, "HSE06": 31.8}, {"member": "+1%", "r²SCAN+rVV10": 25.3, "r²SCAN": 22.2, "PBEsol": 21.6, "LDA": 33.6, "HSE06": 23.8}, {"member": "+2%", "r²SCAN+rVV10": 18.8, "r²SCAN": 24.1, "PBEsol": 23.3, "LDA": 22.2, "HSE06": 27.6}], "agreement": {"margin": 2.0, "all methods": {"on_each_member's_sign": {"agree": 6, "disagree": 0}, "on_each_pair's_order": {"agree": 14, "disagree": 1}}, "r²SCAN against r²SCAN+rVV10": {"on_each_member's_sign": {"agree": 6, "disagree": 0}, "on_each_pair's_order": {"agree": 14, "disagree": 0, "too_close_to_tell": 1}, "mean_difference": -2.62, "mean_absolute_difference_as_percent_of_the_mean_size": 12.0, "mean_absolute_difference_in_changes_between_members_as_percent_of_their_mean_size": 26.4}, "PBEsol against r²SCAN+rVV10": {"on_each_member's_sign": {"agree": 6, "disagree": 0}, "on_each_pair's_order": {"agree": 14, "disagree": 0, "too_close_to_tell": 1}, "mean_difference": 1.28, "mean_absolute_difference_as_percent_of_the_mean_size": 6.9, "mean_absolute_difference_in_changes_between_members_as_percent_of_their_mean_size": 17.0}, "LDA against r²SCAN+rVV10": {"on_each_member's_sign": {"agree": 6, "disagree": 0}, "on_each_pair's_order": {"agree": 15, "disagree": 0}, "mean_difference": 10.1, "mean_absolute_difference_as_percent_of_the_mean_size": 27.6, "mean_absolute_difference_in_changes_between_members_as_percent_of_their_mean_size": 28.0}, "HSE06 against r²SCAN+rVV10": {"on_each_member's_sign": {"agree": 6, "disagree": 0}, "on_each_pair's_order": {"agree": 14, "disagree": 1}, "mean_difference": 0.1, "mean_absolute_difference_as_percent_of_the_mean_size": 9.2, "mean_absolute_difference_in_changes_between_members_as_percent_of_their_mean_size": 33.2}}}]}